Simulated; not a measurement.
{"material": "amorphous Ge₂₈Te₇₂", "family": "chalcogenide glasses", "design": {"Ge": 28, "As": 0, "Sb": 0, "Si": 0, "Ga": 0, "chalcogens": {"Te": 100}}, "nominal_atomic_percent": {"Ge": 28, "Te": 72.0}, "method": "One small cell of this glass, which a learned potential quenched from the melt. r²SCAN-D3 in the DFT code relaxed the atoms without spin, in a cell whose volume the potential had set, and HSE06 was run on the result. A gap lies between a cell's highest filled and lowest empty levels at Γ. The gap without tail states leaves about four orbitals per hundred atoms out of each band. The formation energy is from the elements' crystals, with no correction. The quench is many orders of magnitude faster than any real melt's, and the glass has no hydrogen or pores, so a deposited film may be denser or lighter. This composition may crystallise or unmix when it is really melted. In tests r²SCAN-D3 lowered the potential's resting cells by 20 to 75 meV/atom, so the potential's structures are approximate.", "check_against_measurements": "None of these values has been checked against measurements.", "atoms_in_the_cell": {"Ge": 22, "Te": 57}, "shows_crystalline_order": false, "formation_energy_ev_per_atom": 0.058, "r2scan_gap_ev": 0.426, "r2scan_gap_without_tail_states_ev": 0.907, "hse06_gap_ev": 0.63, "hse06_gap_without_tail_states_ev": 1.229, "relaxation": {"converged": true, "steps": 14, "energy_change_ev": -2.33, "largest_force_left_ev_per_angstrom": 0.052}, "structure_from_the_learned_potential": {"cubic_cell_side_angstrom": 14.041, "positions_angstrom": {"Ge": [[6.758, 5.973, 10.325], [9.742, 11.309, 13.329], [6.634, 1.872, 2.334], [3.128, 10.166, 11.094], [2.758, 9.637, 13.62], [7.82, 9.073, 4.065], [7.653, 7.969, 0.288], [7.511, 5.569, 3.233], [5.378, 4.136, 14.03], [0.092, 9.607, 9.166], [6.15, 2.478, 8.846], [0.265, 12.407, 6.161], [2.905, 13.776, 8.863], [0.556, 12.624, 0.98], [13.132, 8.367, 5.632], [1.804, 8.042, 2.853], [8.565, 2.897, 9.308], [6.929, 9.811, 11.125], [7.59, 12.454, 4.648], [8.524, 1.999, 5.694], [11.782, 0.4, 4.113], [0.75, 2.562, 5.239]], "Te": [[12.648, 5.701, 0.326], [12.893, 5.96, 6.61], [13.309, 4.255, 3.9], [3.083, 13.381, 0.187], [9.633, 13.631, 5.951], [2.956, 13.14, 6.36], [13.647, 2.162, 1.9], [6.119, 5.65, 6.351], [10.614, 13.407, 0.616], [10.429, 9.119, 0.629], [11.028, 11.188, 11.088], [9.017, 2.669, 3.19], [2.579, 7.175, 0.497], [2.216, 1.339, 12.377], [4.104, 7.54, 6.218], [11.64, 7.545, 12.591], [2.647, 3.76, 13.578], [5.767, 7.615, 12.198], [2.773, 10.383, 3.609], [5.951, 1.968, 6.267], [9.53, 7.198, 4.476], [1.389, 12.048, 10.332], [13.24, 8.19, 3.036], [13.164, 12.136, 3.714], [5.049, 3.929, 2.744], [9.69, 0.685, 10.136], [5.365, 0.269, 10.133], [1.917, 1.301, 3.274], [4.715, 4.424, 9.837], [0.233, 10.235, 13.929], [11.511, 3.363, 13.42], [1.718, 2.096, 9.137], [7.162, 11.587, 13.02], [9.257, 9.257, 10.026], [12.148, 11.642, 7.836], [6.735, 10.394, 6.044], [13.101, 1.021, 6.5], [10.959, 9.656, 6.298], [6.461, 1.68, 13.808], [2.456, 3.598, 6.889], [7.732, 13.127, 8.987], [2.51, 6.112, 4.5], [8.862, 11.097, 2.787], [12.319, 2.993, 10.782], [8.377, 5.444, 0.641], [5.591, 13.804, 3.513], [1.226, 9.588, 6.624], [5.128, 10.506, 9.381], [1.991, 7.971, 10.302], [12.933, 13.862, 13.275], [8.8, 4.649, 11.228], [0.005, 5.184, 10.45], [7.559, 7.258, 8.185], [9.798, 3.709, 7.167], [12.254, 6.952, 9.221], [5.989, 7.926, 2.54], [4.405, 10.796, 1.374]]}}, "structure_relaxed_by_dft": {"cubic_cell_side_angstrom": 14.041, "positions_angstrom": {"Ge": [[6.896, 6.061, 10.315], [9.838, 11.564, 13.301], [6.269, 1.701, 2.315], [3.204, 10.091, 11.201], [2.917, 9.709, 13.716], [7.893, 9.019, 4.001], [7.954, 7.646, 0.491], [7.381, 5.166, 3.246], [5.159, 4.04, 13.937], [0.208, 9.382, 9.336], [6.061, 2.619, 8.958], [0.042, 12.733, 5.878], [2.969, 13.735, 8.895], [0.308, 12.492, 0.582], [13.189, 8.33, 5.698], [2.046, 7.901, 2.931], [8.523, 3.027, 9.187], [7.033, 9.877, 11.258], [7.558, 12.388, 4.588], [8.174, 1.796, 5.702], [11.968, 0.574, 3.349], [0.973, 2.538, 5.089]], "Te": [[12.867, 5.894, 0.205], [12.725, 5.89, 6.539], [13.939, 4.351, 3.442], [2.797, 13.419, 0.241], [9.388, 13.517, 6.118], [2.645, 13.216, 6.335], [13.896, 1.97, 1.871], [6.097, 5.717, 6.519], [10.516, 13.886, 0.289], [10.973, 9.68, 0.742], [11.008, 11.55, 10.974], [8.729, 2.056, 3.143], [2.76, 7.169, 0.477], [2.069, 1.299, 12.384], [3.85, 7.442, 6.717], [11.096, 7.644, 12.85], [2.289, 3.803, 13.488], [6.078, 7.643, 12.351], [2.904, 10.275, 3.68], [5.614, 1.905, 6.429], [9.766, 7.451, 4.691], [1.492, 11.977, 10.421], [13.456, 8.14, 3.103], [13.262, 12.214, 3.018], [4.896, 3.895, 2.737], [9.588, 0.801, 10.014], [5.475, 0.461, 10.393], [2.143, 0.997, 3.329], [4.772, 4.547, 10.13], [0.331, 10.033, 13.77], [11.456, 3.666, 13.749], [1.464, 1.913, 9.194], [7.215, 11.682, 13.076], [9.406, 9.361, 10.261], [12.501, 11.852, 7.831], [6.709, 10.36, 5.945], [12.963, 1.183, 5.971], [11.079, 9.77, 6.275], [6.05, 1.401, 13.81], [2.351, 3.489, 7.099], [7.605, 13.438, 8.737], [2.534, 6.053, 4.782], [8.791, 11.132, 2.689], [12.569, 3.036, 11.143], [8.158, 5.009, 0.638], [5.42, 13.727, 3.789], [1.242, 9.359, 6.799], [5.207, 10.555, 9.563], [2.243, 7.815, 10.412], [12.851, 13.886, 12.846], [9.005, 4.722, 11.073], [14.004, 5.323, 10.695], [7.649, 7.307, 8.087], [9.405, 3.758, 6.836], [12.352, 6.916, 9.094], [6.12, 7.618, 2.648], [4.468, 10.838, 1.513]]}}, "run_times": ["a learned potential's quench at 0.5 K/ps in LAMMPS, 4 melts to a run, 4 runs (400 atoms): 4,784 to 4,905 s each on 4 vCPUs (AMD EPYC).", "a learned potential's quench of 6 small cells in LAMMPS (79 atoms): 164 s on 4 vCPUs (AMD EPYC).", "r²SCAN-D3 relaxation, 6 runs (79 to 81 atoms): 279 to 369 s each on 16 vCPUs (Intel Xeon).", "r²SCAN-D3 single point, 6 runs (79 to 81 atoms): 12 to 25 s each on 16 vCPUs (AMD EPYC, Intel Xeon).", "HSE06 single point, 6 runs (79 to 81 atoms): 42 to 66 s each on 16 vCPUs (Intel Xeon)."]}